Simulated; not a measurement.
{"formula": "NaCePo2", "space_group": "R-3m", "property": "orbital make-up of the electronic states", "method": {"name": "r²SCAN+rVV10, with Löwdin's projections of the states", "program": "our DFT code", "known_error": "In our tests on 61 crystals, our DFT code and VASP agreed within 0.05 eV on a centre and 1 point on a share nine times in ten, but another choice of orbitals often changes a share by 10 to 60% of itself, and typically moves a centre by 0.1 eV, or by 0.3 for an early metal's d and 0.7 for a metal's p."}, "notes": ["Our DFT code projects the states on free atoms' orbitals, made orthogonal by Löwdin's method, and our own script averages over energy, so counts and shares are approximate.", "A shell's centre is the mean energy of the middle 80% of its filled states, over all its element's atoms, and its marks are the means around their 10% and 90% points. Its count includes its share of the bonds, so a formally empty shell has one too.", "Energies are from the valence-band top, and states are counted down to −12 eV, or −17 for Ce 5d and Po 6p. A shell may have gaps between its marks, so its centre is a mean and needn't be a level. Weight in a distant band can pull a mark far out, and the centre too.", "The shares of the highest filled and the lowest empty state are means over any states that are degenerate with them. Those within 0.3 eV can differ, since a flatter band nearby can outweigh that state.", "The rest of the states lies in shells that aren't named, such as most elements' outer s, or in no orbital, as between the atoms. Most metals' empty p shells aren't projected on, so their neighbours' counts and shares take in part of that weight.", "The d shell of Ce is wide enough to take in part of the neighbours' states, so its weight in the filled states can be too high.", "These states are calculated without spin–orbit coupling, which would split Ce 4f and Po 6p.", "The remaining notes are on the crystal's structure and ground state.", "One compound that might be among its lowest competing phases, Ce₁₀Po₁₉ (structure by analogy, space group P4_2/n, with 58 atoms in its primitive cell), went uncalculated, so the energy above the hull may be too low.", "Nearly all the compounds of Po from which the hull is built are copies of like elements' compounds, so a missing competing phase is likelier than usual.", "r²SCAN leaves the 4f electron of trivalent Ce at the Fermi level, which can make an insulator a metal. A partly filled 4f shell has several states in r²SCAN, and a calculation can end in one that is up to 0.1 eV per atom above the lowest.", "r²SCAN+rVV10 can choose the wrong magnetic order, or give one to a crystal that really has none."], "caution": "The crystal's structure or ground state is in some doubt; see the notes after the results.", "structure": {"cell": {"a": 4.669, "c": 22.701}, "sites": [["Na", "3a", 0, 0, 0], ["Ce", "3b", 0, 0, 0.5], ["Po", "6c", 0, 0, 0.2487]], "relaxed_in": "r²SCAN+rVV10", "starting_structure": "a guess, made by putting other elements into another crystal's structure, with its cell estimated from like compounds, by learned potentials and a fit to DFT's volumes"}, "values": {"filled_shells": {"Ce 5d": {"electrons_per_atom": 1.8, "centre_eV": -2.31, "lower_mark_eV": -8.4, "upper_mark_eV": -1.3}, "Ce 4f": {"electrons_per_atom": 1.2, "centre_eV": -0.12, "lower_mark_eV": -1.2, "upper_mark_eV": 0.0}, "Po 6p": {"electrons_per_atom": 4.7, "centre_eV": -1.9, "lower_mark_eV": -3.0, "upper_mark_eV": -1.0}}, "shares_within_0.3_eV_of_the_valence_band_top_percent": {"Ce 4f": 100}, "shares_within_0.3_eV_of_the_conduction_band_bottom_percent": {"Ce 4f": 91, "Ce 5d": 5, "Po 6p": 3, "the rest": 1}, "shares_of_the_highest_filled_state_percent": {"Ce 4f": 100}, "shares_of_the_lowest_empty_state_percent": {"Ce 4f": 96, "Ce 5d": 3, "the rest": 1}}, "ground_state": {"method": "r²SCAN+rVV10", "program": "our DFT code", "energy_above_hull_meV_per_atom": 0, "magnetic_order": "antiferromagnetic"}, "notes_on_the_results": {"notes": ["The remaining notes are on the crystal's structure and ground state.", "Beside the open 4f shell of trivalent Ce, the gap in r²SCAN+rVV10 usually opens at the 4f levels, and one of this size was typically a third of HSE06's in our tests."]}, "run_times": {"this_property": ["Our DFT code, r²SCAN+rVV10 single point with density of states (8 atoms, 144 k-points, 1,183-point k-mesh for the density of states, spin-polarised): 1.9 min on 16 vCPUs (Intel Xeon)."]}}